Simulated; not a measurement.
{"material": "I4/mmm BaO₂(110) on I4/mmm Sr₄As₂O(110)", "family": "junctions of semiconductors and insulators", "design": {"substrate": "Sr4As2O", "film": "BaO2", "fit": 1}, "method": "One abrupt interface between two stoichiometric slabs in vacuum, at 0 K, with the film strained to the substrate. Each crystal was relaxed beforehand in r²SCAN+rVV10 in VASP. The learned potential PET-MAD ranked its faces and endings, and with D3 chose the arrangement, and but for a ferromagnet set the film's thinning and inner displacements and each slab's far face, which DFT holds as they are. r²SCAN+rVV10 in our DFT code (PAW, 480 eV, dipole correction) relaxed up to 6 Å on each side of the interface, and the same atoms of each slab alone, for up to three pairs of endings. The values are those of the pair with the highest work of separation less what its two cuts cost in the potential. Band edges are those of the unstrained bulk crystals in HSE06, plus any spin–orbit shift from r²SCAN in VASP, lined up by the atoms' potentials in each slab's middle, and followed to the interface along any field there.", "check_against_measurements": {"summary": "The valence offsets were compared with published measurements on 103 pairs, whatever face was measured, and the conduction offsets on 40, many of them derived from measured gaps. They were 0.91 and 0.93 eV off (root mean square). Half of the valence offsets were within 0.38 eV, but 19 missed by over 1 eV, and the worst by 3.9 eV. Sorted afterwards, those with a face that is said to be made neutral by a partly filled plane, or with a warning of a field, did no better than predicting no change, and those with a gap of over 6 eV were about 1.2 eV off. The work and the dipole are unchecked. About a fifth of the library was added after this comparison: most of its magnets, ordered alloys and semimetals, every crystal of over 24 atoms, and those with Pr, Nd or a noble gas.", "properties": {"valence offset": {"bar": "missed, with a mean error in a change of 0.92 eV, against a bar of 0.35 and 1.76 for predicting no change", "least_change_taken_as_resolved": "0.95 eV"}, "conduction offset": {"bar": "missed, with a mean error in a change of 0.70 eV, against a bar of 0.35 and 1.42 for predicting no change", "least_change_taken_as_resolved": "0.95 eV"}}}, "known_limit": "An outer plane is only partly filled on Sr₄As₂O(110) (which keeps Sr of a plane of Sr₂). Such a face's bare levels may be far from a real surface's, and so may the line-up where the crystals hardly bond. The comparison with measurements didn't count these among its partly filled polar planes. Our DFT code often warns that a k-mesh, which is shifted off Γ, lacks the crystal's symmetry. For 107 bulk crystals with that warning, the HSE06 gaps were within 0.1 eV of VASP's. Its effect on the slabs is untested.", "warnings": ["Nothing tests whether the two crystals would react, or whether this interface could be grown. Other faces, endings or oxygen contents can give very different values."], "substrate": {"formula": "Sr4As2O", "space_group": "I4/mmm", "lattice_lengths_A": [4.839, 4.839, 16.302], "face": "(110)", "cells_in_the_ending": 1, "outer_planes_before_relaxing": "Sr, Sr₂As₂O at 1.7 Å", "hse06_gap_eV": 1.75, "spin_orbit_coupling_included": true, "bare_ionisation_energy_eV": 2.47, "bare_electron_affinity_eV": 0.72}, "film": {"formula": "BaO2", "space_group": "I4/mmm", "lattice_lengths_A": [3.79, 3.79, 6.813], "face": "(110)", "cells_in_the_ending": 1, "outer_planes_before_relaxing": "BaO₂, BaO₂ at 2.7 Å", "hse06_gap_eV": 3.86, "spin_orbit_coupling_included": true, "bare_ionisation_energy_eV": 4.54, "bare_electron_affinity_eV": 0.68}, "fit": "3 cells of BaO₂(110) on 1 of Sr₄As₂O(110), with [001] along [1-10], in 55.8 Å² and 112 atoms; the film is strained by +1.4% and +0.4% in the plane and −0.3% along its normal", "values": {"valence_offset_eV": -2.94, "conduction_offset_eV": -0.83, "work_of_separation_J_per_m2": 0.92, "shortest_distance_across_A": 2.37, "interface_dipole_eV": -0.87, "alignment": "staggered (type II), with the lower conduction edge in BaO₂ and the higher valence edge in Sr₄As₂O"}, "standard_errors": {}, "definitions": {"valence_offset_eV": "The film's valence edge less the substrate's.", "conduction_offset_eV": "The film's conduction edge less the substrate's.", "work_of_separation_J_per_m2": "The energy to part the interface into two relaxed slabs, with the film still strained.", "shortest_distance_across_A": "The shortest distance between an atom of the substrate and one of the film.", "interface_dipole_eV": "How far joining raises the film's levels against the substrate's, from where a common vacuum level puts them."}, "search": ["the learned potential PET-MAD, with D3's dispersion, relaxed 32 placings, and has a work of separation of 1.02 J/m² for this one", "Sr₄As₂O ends, before relaxing and in one cell of its face, in Sr, Sr₂As₂O at 1.7 Å", "BaO₂ ends, before relaxing and in one cell of its face, in BaO₂, BaO₂ at 2.7 Å"], "other_endings": [], "bonding": "shortest distance across 2.37 Å (O–Sr, the film's atom first); contacts within 1.17 times their covalent radii and 0.7 Å of both atoms' shortest: O–Sr 7.2 per nm² at 2.37–2.68 Å, Ba–O 1.8 per nm² at 2.85 Å, Ba–As 3.6 per nm² at 3.37 Å", "structure": {"cell_A": [[6.843, 0.0, 0.0], [-3.422, 8.151, 0.0], [0.0, 0.0, 56.0]], "symbols": "Sr Sr Sr As As O Sr Sr Sr Sr As As O Sr Sr Sr Sr As As O Sr Sr Sr Sr As As O Sr Sr Sr Sr As As O Sr Sr Sr Sr As As O Sr Sr Sr Sr As As O Sr Ba O O Ba O O Ba O O Ba O O Ba O O Ba O O Ba O O Ba O O Ba O O Ba O O Ba O O Ba O O Ba O O Ba O O Ba O O Ba O O Ba O O Ba O O Ba O O Ba O O Ba O O", "substrate_atoms": 49, "positions_from_the_learned_potential_A": [[1.32, 8.14, 7.5], [0.09, 2.76, 9.14], [3.52, 5.4, 9.14], [0.15, 5.84, 9.11], [3.57, 2.3, 9.11], [3.25, 8.13, 8.86], [-1.57, 8.15, 10.36], [1.84, 8.15, 10.79], [3.4, 2.8, 12.37], [-0.02, 5.35, 12.37], [3.48, 5.92, 12.37], [0.06, 2.22, 12.37], [-0.02, 8.15, 12.32], [5.13, 0.0, 14.03], [1.71, 0.0, 14.03], [-0.0, 2.82, 15.74], [3.42, 5.33, 15.74], [-0.0, 5.94, 15.74], [3.42, 2.21, 15.74], [0.0, 0.0, 15.74], [1.71, 0.0, 17.45], [5.13, 0.0, 17.45], [3.42, 2.82, 19.16], [0.0, 5.33, 19.16], [3.42, 5.94, 19.16], [0.0, 2.21, 19.16], [3.42, 0.0, 19.16], [5.13, 0.0, 20.87], [1.71, 0.0, 20.87], [-0.0, 2.82, 22.58], [3.42, 5.33, 22.58], [0.0, 5.94, 22.58], [3.42, 2.21, 22.58], [0.0, 0.0, 22.58], [1.71, 0.0, 24.29], [5.13, 0.0, 24.29], [3.39, 2.85, 26.02], [-0.04, 5.3, 26.02], [3.46, 5.95, 25.9], [0.04, 2.2, 25.91], [-0.0, 8.14, 26.02], [1.87, 8.14, 27.52], [-1.65, 8.15, 27.87], [0.13, 2.67, 29.65], [3.55, 5.48, 29.66], [0.02, 5.74, 29.12], [3.45, 2.4, 29.13], [3.28, 8.14, 29.6], [1.0, 8.14, 30.54], [0.13, 5.44, 48.5], [2.82, 5.44, 48.48], [4.3, 5.44, 48.49], [3.56, 5.44, 45.87], [-0.61, 5.44, 45.9], [0.88, 5.44, 45.9], [3.56, 2.72, 43.2], [2.82, 5.4, 43.2], [4.3, 5.48, 43.2], [3.56, 5.44, 40.53], [-0.6, 5.4, 40.53], [0.88, 5.48, 40.53], [3.56, 2.72, 37.85], [2.82, 5.4, 37.85], [4.3, 5.48, 37.86], [3.55, 5.46, 35.23], [-0.61, 5.4, 35.13], [0.89, 5.4, 35.12], [3.52, 2.81, 32.54], [2.79, 5.54, 32.17], [4.28, 5.46, 32.32], [0.13, 0.0, 48.5], [2.82, 0.0, 48.48], [4.3, 0.01, 48.49], [3.56, 0.0, 45.87], [6.24, 0.0, 45.9], [0.88, 0.01, 45.9], [0.14, 5.44, 43.2], [-0.6, 8.12, 43.2], [4.3, 0.04, 43.2], [3.56, 0.01, 40.53], [2.82, 8.12, 40.53], [0.88, 0.04, 40.53], [0.14, 5.44, 37.85], [-0.6, 8.12, 37.85], [4.3, 0.04, 37.86], [3.57, 0.0, 35.3], [6.29, 0.01, 35.1], [0.95, 0.01, 35.17], [0.09, 5.33, 32.53], [-0.45, 8.14, 32.56], [4.43, 0.11, 32.89], [3.56, 2.72, 48.5], [-0.6, 2.72, 48.48], [0.88, 2.72, 48.49], [0.14, 2.72, 45.87], [2.81, 2.72, 45.9], [4.3, 2.73, 45.9], [0.14, 0.01, 43.2], [-0.6, 2.69, 43.2], [0.88, 2.76, 43.2], [0.14, 2.72, 40.53], [2.82, 2.69, 40.53], [4.3, 2.76, 40.53], [0.14, 0.01, 37.85], [-0.6, 2.69, 37.85], [0.88, 2.76, 37.86], [0.13, 2.7, 35.24], [2.81, 2.76, 35.13], [4.31, 2.79, 35.14], [0.38, 0.01, 32.55], [-0.61, 2.65, 32.16], [0.87, 2.71, 32.33]], "relaxed_positions_A": [[1.32, 8.14, 7.5], [0.09, 2.76, 9.14], [3.52, 5.4, 9.14], [0.15, 5.84, 9.11], [3.57, 2.3, 9.11], [3.25, 8.13, 8.86], [-1.57, 8.15, 10.36], [1.84, 8.15, 10.79], [3.4, 2.8, 12.37], [-0.02, 5.35, 12.37], [3.48, 5.92, 12.37], [0.06, 2.22, 12.37], [-0.02, 8.15, 12.32], [5.13, 0.0, 14.03], [1.71, 0.0, 14.03], [0.0, 2.82, 15.74], [3.42, 5.33, 15.74], [0.0, 5.94, 15.74], [3.42, 2.21, 15.74], [0.0, 0.0, 15.74], [1.71, 0.0, 17.45], [5.13, 0.0, 17.45], [3.42, 2.82, 19.16], [0.0, 5.33, 19.16], [3.42, 5.94, 19.16], [0.0, 2.21, 19.16], [3.42, 0.0, 19.16], [5.13, 0.0, 20.87], [1.71, 0.0, 20.87], [0.0, 2.82, 22.58], [3.42, 5.33, 22.58], [0.0, 5.94, 22.58], [3.42, 2.21, 22.58], [0.0, 0.0, 22.58], [1.71, 0.0, 24.29], [5.13, 0.0, 24.29], [3.38, 2.84, 26.0], [-0.05, 5.31, 25.98], [3.45, 5.95, 25.98], [0.02, 2.19, 25.99], [-0.02, 8.14, 26.03], [1.84, 8.12, 27.53], [-1.66, 8.14, 27.86], [0.06, 2.69, 29.4], [3.5, 5.46, 29.49], [-0.0, 5.76, 29.17], [3.42, 2.38, 29.19], [3.27, 8.13, 29.62], [1.03, 8.14, 30.57], [0.18, 5.44, 48.53], [2.86, 5.44, 48.52], [4.34, 5.44, 48.53], [3.6, 5.44, 45.91], [-0.57, 5.44, 45.94], [0.92, 5.45, 45.94], [3.6, 2.72, 43.24], [2.86, 5.41, 43.24], [4.34, 5.48, 43.24], [3.6, 5.44, 40.56], [-0.56, 5.41, 40.56], [0.92, 5.48, 40.57], [3.6, 2.72, 37.89], [2.86, 5.41, 37.89], [4.34, 5.48, 37.9], [3.59, 5.49, 35.2], [-0.56, 5.4, 35.19], [0.92, 5.41, 35.19], [3.57, 2.85, 32.52], [2.88, 5.55, 32.1], [4.31, 5.48, 32.53], [0.18, 0.0, 48.53], [2.86, 0.0, 48.52], [4.34, 0.01, 48.53], [3.6, 0.0, 45.91], [6.28, 0.01, 45.94], [0.92, 0.01, 45.94], [0.18, 5.44, 43.24], [-0.56, 8.12, 43.24], [4.34, 0.04, 43.24], [3.6, 0.01, 40.56], [2.86, 8.12, 40.56], [0.92, 0.04, 40.57], [0.18, 5.44, 37.89], [-0.56, 8.12, 37.89], [4.34, 0.04, 37.9], [3.62, -0.01, 35.28], [6.35, 0.0, 35.16], [0.98, 0.01, 35.25], [0.13, 5.28, 32.5], [-0.33, 8.13, 32.63], [4.53, 0.25, 32.92], [3.6, 2.72, 48.53], [-0.56, 2.72, 48.52], [0.92, 2.72, 48.53], [0.18, 2.72, 45.91], [2.86, 2.72, 45.94], [4.34, 2.73, 45.94], [0.18, 0.01, 43.24], [-0.56, 2.69, 43.24], [0.92, 2.76, 43.24], [0.18, 2.72, 40.56], [2.86, 2.69, 40.56], [4.34, 2.76, 40.57], [0.18, 0.01, 37.89], [-0.56, 2.69, 37.89], [0.92, 2.76, 37.9], [0.17, 2.68, 35.23], [2.87, 2.74, 35.2], [4.35, 2.8, 35.22], [0.49, 0.04, 32.39], [-0.47, 2.68, 32.02], [0.9, 2.71, 32.63]], "largest_force_eV_per_A": 0.034}, "run_times": ["structure search with the learned potential PET-MAD and D3 (112 atoms): 207 s on 16 vCPUs (Intel Xeon).", "r²SCAN+rVV10 potentials and edges of a bulk crystal in our DFT code, 2 runs (3 to 7 atoms): 4 to 9 s each on 16 vCPUs (Intel Xeon).", "HSE06 band edges of a bulk crystal in our DFT code, 2 runs (3 to 7 atoms): 8 s each on 16 vCPUs (AMD EPYC).", "r²SCAN+rVV10 relaxation of a slab in our DFT code, 3 runs (49 to 112 atoms): 81 to 491 s each on 16 vCPUs (AMD EPYC, Intel Xeon).", "r²SCAN+rVV10 single point of a slab in our DFT code, 3 runs (49 to 112 atoms): 45 to 174 s each on 16 vCPUs (AMD EPYC, Intel Xeon)."]}